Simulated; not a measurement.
{"formula": "AgMnCrS4", "space_group": "Imma", "property": "orbital make-up of the electronic states", "method": {"name": "r²SCAN, with Löwdin's projections of the states", "program": "our DFT code", "known_error": "In our tests on 61 crystals, our DFT code and VASP agreed within 0.05 eV on a centre and 1 point on a share nine times in ten, but another choice of orbitals often changes a share by 10 to 60% of itself, and typically moves a centre by 0.1 eV, or by 0.3 for an early metal's d and 0.7 for a metal's p."}, "notes": ["Our DFT code projects the states on free atoms' orbitals, made orthogonal by Löwdin's method, and our own script averages over energy, so counts and shares are approximate.", "A shell's centre is the mean energy of the middle 80% of its filled states, over all its element's atoms, and its marks are the means around their 10% and 90% points. Its count includes its share of the bonds, so a formally empty shell has one too.", "Energies are from the Fermi level, and states are counted down to −12 eV, or −17 for Cr 3d and S 3p. A shell may have gaps between its marks, so its centre is a mean and needn't be a level. Weight in a distant band can pull a mark far out, and the centre too.", "Densities of states are of both spins, and are converged to about 5%, except beside narrow peaks and in dips. Those at the Fermi level are averaged over about 0.1 eV, so beside a steep edge they take in its tail.", "The rest of the states lies in shells that aren't named, such as most elements' outer s, or in no orbital, as between the atoms. Most metals' empty p shells aren't projected on, so their neighbours' counts and shares take in part of that weight.", "The remaining notes are on the crystal's structure and ground state.", "Without a U, r²SCAN can turn an insulating sulfide or selenide with moments into a metal, as r²SCAN did GaV₄S₈ in our tests, though most such metals had no gap in HSE06 either.", "r²SCAN can give a metal moments that are too large, or that the real one lacks, and can choose the wrong order."], "values": {"filled_shells": {"Ag 4d": {"electrons_per_atom": 9.7, "centre_eV": -3.88, "lower_mark_eV": -5.3, "upper_mark_eV": -1.8}, "Mn 3d": {"electrons_per_atom": 5.2, "centre_eV": -3.8, "lower_mark_eV": -5.3, "upper_mark_eV": -2.1}, "Cr 3d": {"electrons_per_atom": 4.7, "centre_eV": -2.43, "lower_mark_eV": -5.8, "upper_mark_eV": -1.0}, "S 3p": {"electrons_per_atom": 4.7, "centre_eV": -3.5, "lower_mark_eV": -5.7, "upper_mark_eV": -1.1}}, "states_at_the_fermi_level_per_eV_per_atom": 0.13, "mean_states_per_eV_per_atom_in_ranges_from_the_fermi_level": {"−1.5 to 0 eV": 0.53, "−0.3 to 0 eV": 0.19, "0 to 0.3 eV": 0.13, "0 to 1.5 eV": 0.38}, "shares_at_the_fermi_level_percent": {"S 3p": 68, "Mn 3d": 12, "Ag 4d": 11, "Cr 3d": 4, "the rest": 5}, "states_at_the_fermi_level_per_eV_per_atom_of_its_element": {"Ag 4d": 0.097, "Mn 3d": 0.11, "Cr 3d": 0.038, "S 3p": 0.15}}, "structure": {"cell": {"a": 7.204, "b": 7.177, "c": 10.096}, "sites": [["Ag", "4e", 0, 0.25, 0.6218], ["Mn", "4c", 0.25, 0.25, 0.25], ["Cr", "4a", 0, 0, 0], ["S", "8h", 0, 0.0302, 0.2381], ["S", "8i", 0.2209, 0.25, 0.0156]], "relaxed_in": "r²SCAN", "starting_structure": "a guess, made by putting other elements into another crystal's structure, and relaxing or resizing it with learned potentials"}, "ground_state": {"method": "r²SCAN", "program": "our DFT code", "energy_above_hull_meV_per_atom": 0, "magnetic_order": "ferromagnetic"}, "notes_on_the_results": {"notes": ["Within 1.5 eV of the Fermi level the density of states, per eV and atom and averaged over about 0.1 eV, is highest (1.05) at −1.35 eV. Within 1.5 eV of the Fermi level it is lowest (0.11) at +0.10 eV."]}, "run_times": {"this_property": ["Our DFT code, r²SCAN single point with density of states (14 atoms, 7×7×7 k-mesh, 13×13×13 k-mesh for the density of states, spin-polarised): 1.8 min on 16 vCPUs (AMD EPYC)."]}}